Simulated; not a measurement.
{"material": "Ibam Ba₂ZnSb₂(010) on Ia-3 Lu₂O₃(100)", "family": "junctions of semiconductors and insulators", "design": {"substrate": "Lu2O3", "film": "Ba2ZnSb2", "fit": 1}, "method": "One abrupt interface between two stoichiometric slabs in vacuum, at 0 K, with the film strained to the substrate. Indices are on the axes of each space group's standard setting. Each crystal was relaxed beforehand in r²SCAN+rVV10 in VASP. The learned potential PET-MAD ranked its faces and endings, and with D3 chose the arrangement, and but for magnetic metals and some other magnets set the film's thinning and inner displacements and each slab's far face, which DFT holds as they are. r²SCAN+rVV10 in our DFT code (PAW, 480 eV, dipole correction) relaxed up to 6 Å on each side of the interface, and the same atoms of each slab alone, for up to three pairs of endings. The values are those of the pair with the highest work of separation less the cost of its two cuts, which is the potential's less what the bare slabs gain in DFT. Band edges are those of the unstrained bulk crystals in HSE06, plus any spin–orbit shift from r²SCAN in VASP, lined up by the atoms' potentials in each slab's middle, and followed to the interface along any field there.", "check_against_measurements": {"summary": "The valence offsets were compared with published measurements on 103 pairs, whatever face was measured, and the conduction offsets on 40, many of them derived from measured gaps. They were 0.91 and 0.93 eV off (root mean square). Half of the valence offsets were within 0.38 eV, but 19 missed by over 1 eV, and the worst by 3.9 eV. Sorted afterwards, those with a face that is said to be made neutral by a partly filled plane, or with a warning of a field, did no better than predicting no change, and those with a gap of over 6 eV were about 1.2 eV off. The work and the dipole are unchecked. About a fifth of the library was added after this comparison: most of its magnets, ordered alloys and semimetals, every crystal of over 24 atoms, and those with Pr, Nd or a noble gas.", "properties": {"valence offset": {"bar": "missed, with a mean error in a change of 0.92 eV, against a bar of 0.35 and 1.76 for predicting no change", "least_change_taken_as_resolved": "0.95 eV"}, "conduction offset": {"bar": "missed, with a mean error in a change of 0.70 eV, against a bar of 0.35 and 1.42 for predicting no change", "least_change_taken_as_resolved": "0.95 eV"}}}, "warnings": ["The 4f electrons of Lu are held in the core, as for a trivalent atom, by pslibrary's PAW files with an added f projector that was set by agreement with VASP.", "Only those faces of Lu₂O₃ that have small cells were tried, so it may have one of lower energy.", "Nothing tests how far the two crystals would react in time, or whether this interface could be grown. Other faces, endings or oxygen contents can give very different values."], "caution": "Some of these results are doubtful; see the notes after them.", "substrate": {"formula": "Lu2O3", "space_group": "Ia-3", "face": "(100)", "cells_in_the_ending": 1, "outer_planes_before_relaxing": "O, Lu₂ at 1.2 Å, Lu₂ at 1.6 Å, O₇ at 2.4 Å (the cut goes through a plane of O₈, and leaves it partly filled, with O)", "on_the_relaxed_bare_face": "each element's outermost atom lies at a depth of 0.0 Å for O and 1.2 Å for Lu", "hse06_gap_eV": 5.72, "r2scan_rvv10_gap_without_spin_orbit_coupling_eV": 4.64, "spin_orbit_coupling_included": true, "bare_ionisation_energy_eV": 5.89, "bare_electron_affinity_eV": 0.18}, "film": {"formula": "Ba2ZnSb2", "space_group": "Ibam", "face": "(010)", "cells_in_the_ending": 1, "outer_planes_before_relaxing": "Ba₂, Sb₂ at 0.4 Å, Zn₂ at 1.9 Å", "on_the_relaxed_bare_face": "each element's outermost atom lies at a depth of 0.0 Å for Ba, 0.3 Å for Sb and 1.9 Å for Zn", "note": "The lattice lengths are the unstrained crystal's, and the bare levels the strained film's.", "hse06_gap_eV": 0.62, "r2scan_rvv10_gap_without_spin_orbit_coupling_eV": 0.56, "spin_orbit_coupling_included": true, "bare_ionisation_energy_eV": 3.09, "bare_electron_affinity_eV": 2.48}, "fit": "2 cells of Ba₂ZnSb₂(010) on 1 of Lu₂O₃(100), with [10-1] along [001], in 104.8 Å² and 240 atoms; the film is strained by +3.9% and +0.5% in the plane and −0.8% along its normal", "values": {"valence_offset_eV": 3.87, "conduction_offset_eV": -1.23, "work_of_separation_J_per_m2": 1.34, "shortest_distance_across_A": 2.34, "interface_dipole_eV": 1.07, "alignment": "straddling (type I), with the lower conduction edge in Ba₂ZnSb₂ and the higher valence edge in Ba₂ZnSb₂"}, "standard_errors": {"valence_offset_eV": 0.09, "conduction_offset_eV": 0.09, "interface_dipole_eV": 0.09}, "definitions": {"valence_offset_eV": "The film's valence edge less the substrate's.", "conduction_offset_eV": "The film's conduction edge less the substrate's.", "work_of_separation_J_per_m2": "The energy to part the interface into two relaxed slabs, with the film still strained.", "shortest_distance_across_A": "The shortest distance between an atom of the substrate and one of the film.", "interface_dipole_eV": "How far joining raises the film's levels against the substrate's, from where a common vacuum level puts them.", "standard_errors": "Rough allowances for tied endings, a field in a slab, charge in r²SCAN's bands or a semimetal's gap on the k-mesh. They aren't statistical, and leave out the method's own error."}, "search": ["the learned potential PET-MAD, with D3's dispersion, relaxed 64 placings of 2 pairs of endings, and has a work of separation of 1.38 J/m² for this one", "Lu₂O₃ ends, before relaxing and in one cell of its face, in O, Lu₂ at 1.2 Å, Lu₂ at 1.6 Å, O₇ at 2.4 Å (the cut goes through a plane of O₈, and leaves it partly filled, with O)", "Ba₂ZnSb₂ ends, before relaxing and in one cell of its face, in Ba₂, Sb₂ at 0.4 Å, Zn₂ at 1.9 Å"], "other_endings": ["in the same DFT with Lu₂O₃ ending in O₂, Lu₂ at 1.2 Å, Lu₂ at 1.6 Å, O₆ at 2.4 Å (the cut goes through a plane of O₈, and leaves it partly filled, with O₂), which ranks 0.34 J/m² behind: valence offset +3.58 eV, conduction offset −1.52 eV, dipole −1.13 eV and work of separation 0.94 J/m², with a bare ionisation energy of 7.80 eV for Lu₂O₃ and Sb–O nearest across (its joined cell's furthest atom, of Ba, moved 1.99 Å; less sure, for states deep in a bare slab's gap, a rearranged joined cell and the start of a reaction or of mixing)"], "bonding": "shortest distance across 2.34 Å (Ba–O, the film's atom first); contacts within 1.17 times their covalent radii and 0.7 Å of both atoms' shortest: Ba–O 7.6 per nm² at 2.34–3.16 Å, Sb–Lu 6.7 per nm² at 3.14–3.57 Å, Ba–Lu 1.0 per nm² at 3.30 Å, Zn–Lu 1.0 per nm² at 3.41 Å", "structure": {"cell_A": [[10.239, 0.0, 0.0], [0.0, 10.239, 0.0], [0.0, 0.0, 64.0]], "symbols": "O Lu Lu Lu Lu O O O O O O O O O O O Lu Lu Lu Lu Lu Lu Lu Lu O O O O O O O O O O O O Lu Lu Lu Lu Lu Lu Lu Lu O O O O O O O O O O O O Lu Lu Lu Lu Lu Lu Lu Lu O O O O O O O O O O O O Lu Lu Lu Lu Lu Lu Lu Lu O O O O O O O O O O O O Lu Lu Lu Lu Lu Lu Lu Lu O O O O O O O O O O O O Lu Lu Lu Lu Lu Lu Lu Lu O O O O O O O O O O O O Lu Lu Lu Lu Lu Lu Lu Lu O O O O O O O O O O O Lu Lu Lu Lu O Ba Ba Sb Sb Zn Zn Sb Sb Ba Ba Ba Ba Sb Sb Zn Zn Sb Sb Ba Ba Ba Ba Sb Sb Zn Zn Sb Sb Ba Ba Ba Ba Sb Sb Zn Zn Sb Sb Ba Ba Ba Ba Sb Sb Zn Zn Sb Sb Ba Ba Ba Ba Sb Sb Zn Zn Sb Sb Ba Ba Ba Ba Sb Sb Zn Zn Sb Sb Ba Ba Ba Ba Sb Sb Zn Zn Sb Sb Ba Ba", "substrate_atoms": 160, "positions_from_the_learned_potential_A": [[8.64, 6.4, 7.72], [4.77, 7.44, 8.93], [9.75, 7.62, 8.93], [2.53, 0.13, 9.26], [7.92, 5.1, 9.18], [1.36, 8.55, 9.66], [9.25, 3.62, 9.94], [6.37, 6.76, 9.88], [3.85, 1.58, 9.9], [3.63, 6.19, 9.99], [8.79, 9.01, 10.01], [6.96, 0.85, 10.15], [6.46, 4.0, 10.37], [1.24, 1.13, 10.46], [9.1, 6.34, 10.49], [4.07, 9.03, 10.02], [7.63, 7.8, 11.37], [7.76, 2.46, 11.11], [2.67, 2.43, 11.42], [2.55, 7.62, 11.33], [5.29, 0.43, 11.15], [10.12, 4.73, 11.48], [10.18, 9.93, 11.33], [5.22, 5.33, 11.34], [9.19, 1.22, 12.42], [4.03, 3.87, 12.38], [6.14, 9.03, 12.38], [1.13, 6.34, 12.33], [3.58, 1.1, 12.71], [1.57, 9.1, 12.64], [6.69, 6.24, 12.7], [8.69, 4.01, 12.76], [3.88, 6.68, 12.8], [6.37, 1.62, 12.79], [8.98, 8.69, 12.85], [1.26, 3.55, 12.71], [2.58, 5.12, 13.59], [7.64, 0.05, 13.58], [9.9, 2.55, 13.94], [0.33, 7.69, 13.92], [5.44, 7.68, 13.92], [4.82, 2.54, 13.93], [7.67, 5.12, 14.28], [2.56, 10.23, 14.26], [6.35, 3.56, 15.06], [3.89, 8.68, 15.06], [1.23, 1.56, 15.06], [9.01, 6.68, 15.06], [6.68, 9.13, 15.18], [8.68, 1.11, 15.18], [3.56, 4.01, 15.18], [1.56, 6.23, 15.18], [1.11, 9.01, 15.52], [6.23, 6.35, 15.52], [4.01, 1.23, 15.52], [9.13, 3.89, 15.52], [2.56, 2.56, 16.51], [2.56, 7.68, 16.51], [7.68, 7.68, 16.51], [7.68, 2.56, 16.51], [0.0, 5.46, 16.51], [5.12, 9.9, 16.51], [5.12, 4.78, 16.51], [0.0, 0.34, 16.51], [4.01, 6.35, 17.51], [9.13, 9.01, 17.51], [1.11, 3.89, 17.51], [6.23, 1.23, 17.51], [8.68, 6.23, 17.84], [6.68, 4.01, 17.84], [1.56, 1.11, 17.84], [3.56, 9.13, 17.84], [9.01, 1.56, 17.97], [1.23, 6.68, 17.97], [3.89, 3.56, 17.97], [6.35, 8.68, 17.97], [7.68, 0.0, 18.74], [2.56, 5.12, 18.74], [4.78, 7.68, 19.07], [5.46, 2.56, 19.07], [0.34, 2.56, 19.07], [9.9, 7.68, 19.07], [2.56, 0.0, 19.41], [7.68, 5.12, 19.41], [1.23, 8.68, 20.18], [9.01, 3.56, 20.18], [6.35, 6.68, 20.18], [3.89, 1.56, 20.18], [1.56, 4.01, 20.3], [3.56, 6.23, 20.3], [8.68, 9.13, 20.3], [6.68, 1.11, 20.3], [6.23, 3.89, 20.64], [1.11, 1.23, 20.64], [9.13, 6.35, 20.64], [4.01, 9.01, 20.64], [7.68, 7.68, 21.63], [7.68, 2.56, 21.63], [2.56, 2.56, 21.63], [2.56, 7.68, 21.63], [5.12, 0.34, 21.63], [0.0, 4.78, 21.63], [0.0, 9.9, 21.63], [5.12, 5.46, 21.63], [9.13, 1.23, 22.63], [4.01, 3.89, 22.63], [6.23, 9.01, 22.63], [1.11, 6.35, 22.63], [3.56, 1.11, 22.96], [1.56, 9.13, 22.96], [6.68, 6.23, 22.96], [8.68, 4.01, 22.96], [3.89, 6.68, 23.08], [6.35, 1.56, 23.08], [9.01, 8.68, 23.08], [1.23, 3.56, 23.08], [2.57, 5.09, 23.84], [7.66, 0.03, 23.85], [9.9, 2.57, 24.2], [0.35, 7.69, 24.2], [5.44, 7.7, 24.19], [4.77, 2.53, 24.2], [7.67, 5.14, 24.56], [2.59, 10.2, 24.55], [6.33, 3.59, 25.31], [3.92, 8.65, 25.36], [1.25, 1.54, 25.29], [9.03, 6.69, 25.48], [6.66, 9.2, 25.48], [8.61, 1.17, 25.44], [3.51, 3.94, 25.44], [1.58, 6.19, 25.4], [1.11, 8.99, 25.79], [6.22, 6.4, 25.83], [4.08, 1.18, 25.81], [9.1, 3.91, 25.83], [2.59, 2.43, 26.83], [2.68, 7.59, 26.82], [7.67, 7.88, 26.69], [7.63, 2.63, 26.8], [0.15, 5.46, 26.71], [5.0, 9.85, 27.01], [5.03, 4.78, 26.75], [10.21, 0.37, 26.69], [3.92, 6.17, 27.91], [9.11, 9.11, 27.78], [1.15, 3.83, 27.68], [6.17, 1.18, 28.14], [6.58, 4.14, 28.19], [1.39, 1.09, 28.19], [3.42, 9.08, 28.14], [8.93, 1.63, 28.19], [1.17, 6.67, 28.19], [3.87, 3.46, 28.24], [6.44, 8.63, 28.3], [7.77, 10.18, 29.04], [2.32, 5.06, 29.13], [5.49, 2.77, 29.35], [0.26, 2.54, 29.24], [0.66, 4.32, 30.21], [8.41, 7.58, 56.28], [2.91, 7.19, 56.28], [5.42, 9.69, 55.95], [5.91, 5.06, 55.95], [5.66, 7.38, 54.39], [3.1, 9.94, 54.39], [3.35, 7.63, 52.89], [7.98, 7.14, 52.89], [0.29, 9.68, 52.5], [5.92, 10.21, 52.5], [3.36, 7.65, 49.32], [7.97, 7.12, 49.32], [5.41, 4.56, 48.97], [5.92, 10.22, 48.97], [0.54, 7.39, 47.41], [3.1, 4.83, 47.43], [8.47, 7.66, 45.86], [2.84, 7.11, 45.86], [5.4, 9.68, 45.51], [0.79, 10.21, 45.51], [8.48, 7.65, 42.29], [2.85, 7.12, 42.29], [5.41, 9.68, 41.94], [5.92, 5.1, 41.94], [5.66, 7.39, 40.38], [3.1, 9.95, 40.4], [3.35, 7.66, 38.83], [7.96, 7.11, 38.83], [0.28, 9.68, 38.48], [5.91, 10.21, 38.48], [3.17, 7.61, 35.3], [8.03, 7.3, 35.23], [5.45, 4.79, 34.79], [5.93, 10.12, 35.07], [0.57, 8.42, 32.83], [3.0, 4.9, 33.3], [3.34, 2.77, 31.61], [2.77, 7.14, 31.84], [5.04, 9.97, 31.96], [1.24, 8.99, 29.46], [3.29, 2.46, 56.28], [8.03, 2.07, 56.28], [0.3, 4.57, 55.95], [0.79, 10.18, 55.95], [0.54, 2.26, 54.39], [8.22, 4.82, 54.39], [8.47, 2.51, 52.89], [2.86, 2.02, 52.89], [5.4, 4.56, 52.5], [0.8, 5.09, 52.5], [8.48, 2.53, 49.32], [2.85, 2.0, 49.32], [0.29, 9.68, 48.97], [0.8, 5.1, 48.97], [5.66, 2.27, 47.41], [8.22, 9.95, 47.43], [3.35, 2.54, 45.86], [7.96, 1.99, 45.86], [0.28, 4.56, 45.51], [5.91, 5.09, 45.51], [3.36, 2.53, 42.29], [7.97, 2.0, 42.29], [0.29, 4.56, 41.94], [0.8, 10.22, 41.94], [0.54, 2.27, 40.38], [8.22, 4.83, 40.4], [8.47, 2.54, 38.83], [2.84, 1.99, 38.83], [5.4, 4.56, 38.48], [0.79, 5.09, 38.48], [8.29, 2.6, 35.31], [2.98, 2.1, 35.19], [0.23, 9.93, 34.9], [0.85, 4.93, 35.1], [5.73, 3.25, 32.69], [8.17, 10.2, 33.36], [8.37, 8.26, 31.52], [7.87, 2.04, 31.56], [9.69, 5.09, 32.04], [5.59, 6.76, 29.71]], "relaxed_positions_A": [[8.64, 6.4, 7.72], [4.77, 7.44, 8.93], [9.75, 7.62, 8.93], [2.53, 0.13, 9.26], [7.92, 5.1, 9.18], [1.36, 8.55, 9.66], [9.25, 3.62, 9.94], [6.37, 6.76, 9.88], [3.85, 1.58, 9.9], [3.63, 6.19, 9.99], [8.79, 9.01, 10.01], [6.96, 0.85, 10.15], [6.46, 4.0, 10.37], [1.24, 1.13, 10.46], [9.1, 6.34, 10.49], [4.07, 9.03, 10.02], [7.63, 7.8, 11.37], [7.76, 2.46, 11.11], [2.67, 2.43, 11.42], [2.55, 7.62, 11.33], [5.29, 0.43, 11.15], [10.12, 4.73, 11.48], [10.18, 9.93, 11.33], [5.22, 5.33, 11.34], [9.19, 1.22, 12.42], [4.03, 3.87, 12.38], [6.14, 9.03, 12.38], [1.13, 6.34, 12.33], [3.58, 1.1, 12.71], [1.57, 9.1, 12.64], [6.69, 6.24, 12.7], [8.69, 4.01, 12.76], [3.88, 6.68, 12.8], [6.37, 1.62, 12.79], [8.98, 8.69, 12.85], [1.26, 3.55, 12.71], [2.58, 5.12, 13.59], [7.64, 0.05, 13.58], [9.9, 2.55, 13.94], [0.33, 7.69, 13.92], [5.44, 7.68, 13.92], [4.82, 2.54, 13.93], [7.67, 5.12, 14.28], [2.56, 10.23, 14.26], [6.35, 3.56, 15.06], [3.89, 8.68, 15.06], [1.23, 1.56, 15.06], [9.01, 6.68, 15.06], [6.68, 9.13, 15.18], [8.68, 1.11, 15.18], [3.56, 4.01, 15.18], [1.56, 6.23, 15.18], [1.11, 9.01, 15.52], [6.23, 6.35, 15.52], [4.01, 1.23, 15.52], [9.13, 3.89, 15.52], [2.56, 2.56, 16.51], [2.56, 7.68, 16.51], [7.68, 7.68, 16.51], [7.68, 2.56, 16.51], [0.0, 5.46, 16.51], [5.12, 9.9, 16.51], [5.12, 4.78, 16.51], [0.0, 0.34, 16.51], [4.01, 6.35, 17.51], [9.13, 9.01, 17.51], [1.11, 3.89, 17.51], [6.23, 1.23, 17.51], [8.68, 6.23, 17.84], [6.68, 4.01, 17.84], [1.56, 1.11, 17.84], [3.56, 9.13, 17.84], [9.01, 1.56, 17.97], [1.23, 6.68, 17.97], [3.89, 3.56, 17.97], [6.35, 8.68, 17.97], [7.68, 0.0, 18.74], [2.56, 5.12, 18.74], [4.78, 7.68, 19.07], [5.46, 2.56, 19.07], [0.34, 2.56, 19.07], [9.9, 7.68, 19.07], [2.56, 0.0, 19.41], [7.68, 5.12, 19.41], [1.23, 8.68, 20.18], [9.01, 3.56, 20.18], [6.35, 6.68, 20.18], [3.89, 1.56, 20.18], [1.56, 4.01, 20.3], [3.56, 6.23, 20.3], [8.68, 9.13, 20.3], [6.68, 1.11, 20.3], [6.23, 3.89, 20.64], [1.11, 1.23, 20.64], [9.13, 6.35, 20.64], [4.01, 9.01, 20.64], [7.68, 7.68, 21.63], [7.68, 2.56, 21.63], [2.56, 2.56, 21.63], [2.56, 7.68, 21.63], [5.12, 0.34, 21.63], [0.0, 4.78, 21.63], [0.0, 9.9, 21.63], [5.12, 5.46, 21.63], [9.13, 1.23, 22.63], [4.01, 3.89, 22.63], [6.23, 9.01, 22.63], [1.11, 6.35, 22.63], [3.56, 1.11, 22.96], [1.56, 9.13, 22.96], [6.68, 6.23, 22.96], [8.68, 4.01, 22.96], [3.89, 6.68, 23.08], [6.35, 1.56, 23.08], [9.01, 8.68, 23.08], [1.23, 3.56, 23.08], [2.57, 5.09, 23.81], [7.67, 0.03, 23.83], [9.89, 2.58, 24.18], [0.36, 7.7, 24.2], [5.46, 7.69, 24.18], [4.76, 2.53, 24.19], [7.67, 5.14, 24.56], [2.59, 10.2, 24.54], [6.33, 3.58, 25.27], [3.93, 8.65, 25.32], [1.24, 1.53, 25.25], [9.04, 6.69, 25.45], [6.67, 9.18, 25.42], [8.62, 1.17, 25.39], [3.52, 3.94, 25.39], [1.59, 6.2, 25.35], [1.13, 8.99, 25.77], [6.24, 6.39, 25.79], [4.06, 1.17, 25.76], [9.1, 3.91, 25.78], [2.59, 2.44, 26.78], [2.68, 7.58, 26.76], [7.67, 7.89, 26.65], [7.63, 2.62, 26.75], [0.17, 5.45, 26.65], [5.02, 9.85, 26.93], [5.04, 4.76, 26.71], [10.21, 0.39, 26.65], [3.88, 6.13, 27.8], [9.08, 9.14, 27.69], [1.17, 3.82, 27.61], [6.2, 1.23, 27.98], [6.6, 4.09, 28.07], [1.41, 1.11, 28.1], [3.5, 9.0, 28.1], [8.97, 1.64, 28.11], [1.18, 6.65, 28.1], [3.89, 3.44, 28.16], [6.44, 8.7, 28.19], [7.76, 10.23, 28.94], [2.33, 5.03, 29.03], [5.53, 2.79, 29.26], [0.29, 2.54, 29.17], [0.65, 4.35, 30.09], [8.37, 7.66, 56.24], [2.88, 7.28, 56.25], [5.39, 9.78, 55.92], [5.87, 5.15, 55.91], [5.63, 7.47, 54.35], [3.07, 10.03, 54.36], [3.31, 7.71, 52.86], [7.94, 7.22, 52.85], [0.25, 9.77, 52.46], [5.88, 10.29, 52.47], [3.32, 7.73, 49.29], [7.93, 7.21, 49.29], [5.37, 4.64, 48.94], [5.88, 10.3, 48.94], [0.51, 7.47, 47.38], [3.07, 4.91, 47.39], [8.44, 7.74, 45.83], [2.81, 7.2, 45.83], [5.37, 9.77, 45.48], [0.76, 10.29, 45.48], [8.44, 7.73, 42.26], [2.81, 7.21, 42.26], [5.37, 9.76, 41.91], [5.88, 5.18, 41.91], [5.63, 7.47, 40.35], [3.07, 10.03, 40.36], [3.32, 7.74, 38.8], [7.93, 7.2, 38.8], [0.25, 9.77, 38.45], [5.88, 10.29, 38.45], [3.13, 7.73, 35.26], [8.04, 7.41, 35.19], [5.47, 4.95, 34.72], [5.92, 10.21, 35.05], [0.51, 8.53, 32.78], [2.97, 5.03, 33.27], [3.39, 2.94, 31.55], [2.68, 7.25, 31.8], [4.98, 10.1, 31.96], [1.16, 8.92, 29.37], [3.25, 2.54, 56.24], [8.0, 2.16, 56.25], [0.27, 4.66, 55.92], [0.75, 10.27, 55.91], [0.51, 2.35, 54.35], [8.19, 4.91, 54.36], [8.43, 2.59, 52.86], [2.82, 2.1, 52.85], [5.37, 4.65, 52.46], [0.76, 5.17, 52.47], [8.44, 2.61, 49.29], [2.81, 2.09, 49.29], [0.25, 9.76, 48.94], [0.76, 5.18, 48.94], [5.63, 2.35, 47.38], [8.19, 10.03, 47.39], [3.32, 2.62, 45.83], [7.93, 2.08, 45.83], [0.25, 4.65, 45.48], [5.88, 5.17, 45.48], [3.32, 2.61, 42.26], [7.93, 2.09, 42.26], [0.25, 4.64, 41.91], [0.76, 10.3, 41.91], [0.51, 2.35, 40.35], [8.19, 4.91, 40.36], [8.44, 2.62, 38.8], [2.81, 2.08, 38.8], [5.37, 4.65, 38.45], [0.76, 5.17, 38.45], [8.27, 2.69, 35.26], [2.97, 2.26, 35.16], [0.25, 10.11, 34.81], [0.8, 5.02, 35.04], [5.79, 3.45, 32.6], [8.15, 10.29, 33.29], [8.31, 8.34, 31.43], [7.84, 2.11, 31.45], [9.68, 5.16, 31.92], [5.38, 7.0, 29.66]], "largest_force_eV_per_A": 0.062}, "notes_on_the_results": {"known_limit": "Where our DFT code holds a lanthanide's 4f shell in the core, it uses pslibrary's PAW files with an added f projector. That projector was set by agreement with VASP, so a repeat in VASP isn't wholly independent. Our DFT code often warns that a k-mesh, which is shifted off Γ, lacks the crystal's symmetry. For 107 bulk crystals with that warning, the HSE06 gaps were within 0.1 eV of VASP's. Its effect on the slabs is untested. ", "warnings": ["The slab of Lu₂O₃ carries a field, by which its levels are put 0.61 eV lower at the interface than in its middle. The values are less sure for that.", "Alone, the slab of Lu₂O₃ has states deep in its gap, as a face that isn't fully reconstructed does. Its bare levels, the dipole and the work may therefore be far from a real surface's, and so may the line-up where the crystals hardly bond.", "The joined cell has rearranged, moving an atom of Ba in Ba₂ZnSb₂ by 2.6 Å, and another search could end elsewhere.", "The crystals have begun to react or mix, and the values include that. These atoms have lost at least half of their shortest bonds to their own crystal, and are bonded to the other: 2 Ba of Ba₂ZnSb₂ (from Sb to O)."]}, "run_times": ["structure search with the learned potential PET-MAD and D3 (240 atoms): 756 s on 16 vCPUs (AMD EPYC).", "r²SCAN+rVV10 potentials and edges of a bulk crystal in our DFT code (40 atoms): 13 s on 16 vCPUs (AMD EPYC).", "HSE06 band edges of a bulk crystal in our DFT code (40 atoms): 102 s on 60 vCPUs (AMD EPYC).", "r²SCAN+rVV10 potentials and edges of a bulk crystal in our DFT code (10 atoms): 10 s on 16 vCPUs (AMD EPYC).", "HSE06 band edges of a bulk crystal in our DFT code (10 atoms): 20 s on 16 vCPUs (AMD EPYC).", "r²SCAN+rVV10 relaxation of a slab in our DFT code, 3 runs (240 atoms): 2,922 to 4,404 s each on 60 vCPUs (AMD EPYC, Intel Xeon).", "r²SCAN+rVV10 single point of a slab in our DFT code, 2 runs (240 atoms): 449 to 1,243 s each on 60 vCPUs (AMD EPYC).", "r²SCAN+rVV10 relaxation of a slab in our DFT code, 2 runs (160 atoms): 706 to 2,083 s each on 16 vCPUs (AMD EPYC).", "r²SCAN+rVV10 single point of a slab in our DFT code, 2 runs (160 atoms): 306 to 598 s each on 16 vCPUs (AMD EPYC, Intel Xeon).", "r²SCAN+rVV10 relaxation of a slab in our DFT code (80 atoms): 122 s on 16 vCPUs (Intel Xeon).", "r²SCAN+rVV10 single point of a slab in our DFT code (80 atoms): 34 s on 16 vCPUs (AMD EPYC)."]}